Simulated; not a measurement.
{"material": "Ia-3 Dy₂O₃(110) on Fm-3m MgS(100)", "family": "junctions of semiconductors and insulators", "design": {"substrate": "MgS", "film": "Dy2O3", "fit": 1}, "method": "One abrupt interface between two stoichiometric slabs in vacuum, at 0 K, with the film strained to the substrate. Indices are on the axes of each space group's standard setting. Each crystal was relaxed beforehand in r²SCAN+rVV10 in VASP. The learned potential PET-MAD ranked its faces and endings, and with D3 chose the arrangement, and but for magnetic metals and some other magnets set the film's thinning and inner displacements and each slab's far face, which DFT holds as they are. r²SCAN+rVV10 in our DFT code (PAW, 480 eV, dipole correction) relaxed up to 6 Å on each side of the interface, and the same atoms of each slab alone, for up to three pairs of endings. The values are those of the pair with the highest work of separation less the cost of its two cuts, which is the potential's less what the bare slabs gain in DFT. Band edges are those of the unstrained bulk crystals in HSE06, plus any spin–orbit shift from r²SCAN in VASP, lined up by the atoms' potentials in each slab's middle, and followed to the interface along any field there.", "check_against_measurements": {"summary": "The valence offsets were compared with published measurements on 103 pairs, whatever face was measured, and the conduction offsets on 40, many of them derived from measured gaps. They were 0.91 and 0.93 eV off (root mean square). Half of the valence offsets were within 0.38 eV, but 19 missed by over 1 eV, and the worst by 3.9 eV. Sorted afterwards, those with a face that is said to be made neutral by a partly filled plane, or with a warning of a field, did no better than predicting no change, and those with a gap of over 6 eV were about 1.2 eV off. The work and the dipole are unchecked. About a fifth of the library was added after this comparison: most of its magnets, ordered alloys and semimetals, every crystal of over 24 atoms, and those with Pr, Nd or a noble gas.", "properties": {"valence offset": {"bar": "missed, with a mean error in a change of 0.92 eV, against a bar of 0.35 and 1.76 for predicting no change", "least_change_taken_as_resolved": "0.95 eV"}, "conduction offset": {"bar": "missed, with a mean error in a change of 0.70 eV, against a bar of 0.35 and 1.42 for predicting no change", "least_change_taken_as_resolved": "0.95 eV"}}}, "known_limit": "Where our DFT code holds a lanthanide's 4f shell in the core, it uses pslibrary's PAW files with an added f projector. That projector was set by agreement with VASP, so a repeat in VASP isn't wholly independent. Our DFT code often warns that a k-mesh, which is shifted off Γ, lacks the crystal's symmetry. For 107 bulk crystals with that warning, the HSE06 gaps were within 0.1 eV of VASP's. Its effect on the slabs is untested.", "warnings": ["The 4f electrons of Dy are held in the core, as for a trivalent atom, by pslibrary's PAW files with an added f projector that was set by agreement with VASP.", "Only those faces of Dy₂O₃ that have small cells were tried, so it may have one of lower energy.", "Nothing tests how far the two crystals would react in time, or whether this interface could be grown. Other faces, endings or oxygen contents can give very different values."], "substrate": {"formula": "MgS", "space_group": "Fm-3m", "lattice_lengths_A": [5.18, 5.18, 5.18], "face": "(100)", "cells_in_the_ending": 1, "outer_planes_before_relaxing": "MgS, MgS at 2.6 Å", "on_the_relaxed_bare_face": "each element's outermost atom lies at a depth of 0.0 Å for S and 0.2 Å for Mg", "hse06_gap_eV": 3.83, "r2scan_rvv10_gap_without_spin_orbit_coupling_eV": 3.46, "spin_orbit_coupling_included": false, "bare_ionisation_energy_eV": 5.99, "bare_electron_affinity_eV": 2.16}, "film": {"formula": "Dy2O3", "space_group": "Ia-3", "lattice_lengths_A": [10.57, 10.57, 10.57], "face": "(110)", "cells_in_the_ending": 1, "outer_planes_before_relaxing": "Dy₃O₃, DyO₃ at 0.4 Å, DyO₃ at 1.9 Å, Dy₃O₂ at 2.2 Å", "on_the_relaxed_bare_face": "each element's outermost atom lies at a depth of 0.0 Å for O and 0.1 Å for Dy", "note": "The lattice lengths are the unstrained crystal's, and the bare levels the strained film's.", "hse06_gap_eV": 5.49, "r2scan_rvv10_gap_without_spin_orbit_coupling_eV": 4.43, "spin_orbit_coupling_included": true, "bare_ionisation_energy_eV": 5.98, "bare_electron_affinity_eV": 0.48}, "fit": "2 cells of Dy₂O₃(110) on 12 of MgS(100), with [001] along [011], in 161.0 Å² and 368 atoms; the film is strained by +4.0% and −2.0% in the plane and −1.0% along its normal", "values": {"valence_offset_eV": -2.02, "conduction_offset_eV": -0.36, "work_of_separation_J_per_m2": 1.28, "shortest_distance_across_A": 2.05, "interface_dipole_eV": -2.04, "alignment": "staggered (type II), with the lower conduction edge in Dy₂O₃ and the higher valence edge in MgS"}, "standard_errors": {"valence_offset_eV": 0.07, "conduction_offset_eV": 0.07, "interface_dipole_eV": 0.03, "shortest_distance_across_A": 0.02}, "definitions": {"valence_offset_eV": "The film's valence edge less the substrate's.", "conduction_offset_eV": "The film's conduction edge less the substrate's.", "work_of_separation_J_per_m2": "The energy to part the interface into two relaxed slabs, with the film still strained.", "shortest_distance_across_A": "The shortest distance between an atom of the substrate and one of the film.", "interface_dipole_eV": "How far joining raises the film's levels against the substrate's, from where a common vacuum level puts them.", "standard_errors": "Rough allowances for tied endings, a field in a slab, charge in r²SCAN's bands or a semimetal's gap on the k-mesh. They aren't statistical, and leave out the method's own error."}, "search": ["the learned potential PET-MAD, with D3's dispersion, relaxed 32 placings of 2 pairs of endings, and has a work of separation of 1.35 J/m² for this one", "MgS ends, before relaxing and in one cell of its face, in MgS, MgS at 2.6 Å", "Dy₂O₃ ends, before relaxing and in one cell of its face, in Dy₃O₃, DyO₃ at 0.4 Å, DyO₃ at 1.9 Å, Dy₃O₂ at 2.2 Å", "the potential has no spin, and was given Y in place of Dy"], "other_endings": ["in the same DFT with Dy₂O₃ ending in DyO₃, Dy₃O₂ at 0.4 Å, O at 0.6 Å, Dy₃O₃ at 2.1 Å, which ranks 0.00 J/m² behind: valence offset −2.16 eV, conduction offset −0.50 eV, dipole −1.98 eV and work of separation 1.28 J/m², with a bare ionisation energy of 6.17 eV for Dy₂O₃ and O–Mg nearest across (its joined cell's furthest atom, of Mg, moved 1.03 Å)", "another pair of endings ties with the first, in this ranking or in the potential's alone, so its values could have come first"], "bonding": "shortest distance across 2.05 Å (O–Mg, the film's atom first); contacts within 1.17 times their covalent radii and 0.7 Å of both atoms' shortest: O–Mg 6.2 per nm² at 2.05–2.23 Å, Dy–S 5.6 per nm² at 2.61–3.29 Å", "structure": {"cell_A": [[10.989, 0.0, 0.0], [0.0, 14.652, 0.0], [0.0, 0.0, 48.0]], "symbols": "Mg S Mg S Mg S Mg S Mg S Mg S Mg S Mg S Mg S Mg S Mg S Mg S Mg S Mg S Mg S Mg S Mg S Mg S Mg S Mg S Mg S Mg S Mg S Mg S Mg S Mg S Mg S Mg S Mg S Mg S Mg S Mg S Mg S Mg S Mg S Mg S Mg S Mg S Mg S Mg S Mg S Mg S Mg S Mg S Mg S Mg S Mg S Mg S Mg S Mg S Mg S Mg S Mg S Mg S Mg S Mg S Mg S Mg S Mg S Mg S Mg S Mg S Mg S Mg S Mg S Mg S Mg S Mg S Mg S Mg S Mg S Mg S Mg S Mg S Mg S Mg S Mg S Mg S Mg S Mg S Mg S Mg S Mg S Mg S O Dy O O Dy Dy O O Dy O Dy O O O Dy Dy O O O Dy O Dy O O Dy Dy O O Dy O Dy O O O Dy Dy O O O Dy O Dy O O Dy Dy O O Dy O Dy O O O Dy Dy O O O Dy O Dy O O Dy Dy O O Dy O Dy O O O Dy Dy O O O Dy O Dy O O Dy Dy O O Dy O Dy O O O Dy Dy O O O Dy O Dy O O Dy Dy O O Dy O Dy O O O Dy Dy O O O Dy O Dy O O Dy Dy O O Dy O Dy O O O Dy Dy O O O Dy O Dy O O Dy Dy O O Dy O Dy O O O Dy Dy O O O Dy O Dy O O Dy Dy O O Dy O Dy O O O Dy Dy O O O Dy O Dy O O Dy Dy O O Dy O Dy O O O Dy Dy O O O Dy", "substrate_atoms": 168, "positions_from_the_learned_potential_A": [[3.66, 3.66, 6.7], [1.83, 1.83, 6.52], [1.83, 1.83, 9.13], [10.99, 3.66, 9.21], [0.0, 0.0, 11.77], [1.83, 1.83, 11.77], [1.83, 1.83, 14.36], [3.66, 0.0, 14.36], [0.0, 0.0, 16.95], [1.83, 1.83, 16.95], [1.86, 1.81, 19.58], [10.93, 14.65, 19.62], [10.7, 0.05, 22.28], [1.58, 1.85, 22.12], [3.66, 7.32, 6.7], [1.83, 5.49, 6.52], [1.83, 5.49, 9.13], [10.99, 7.32, 9.21], [0.0, 3.66, 11.77], [1.83, 5.49, 11.77], [1.83, 5.49, 14.36], [3.66, 3.66, 14.36], [0.0, 3.66, 16.95], [1.83, 5.49, 16.95], [1.92, 5.49, 19.54], [10.95, 3.66, 19.5], [10.76, 3.55, 21.94], [1.95, 5.51, 22.16], [3.66, 10.99, 6.7], [1.83, 9.15, 6.52], [1.83, 9.16, 9.13], [10.99, 10.99, 9.21], [0.0, 7.33, 11.77], [1.83, 9.16, 11.77], [1.83, 9.16, 14.36], [3.66, 7.33, 14.36], [0.0, 7.33, 16.95], [1.83, 9.16, 16.95], [1.9, 9.17, 19.61], [0.07, 7.31, 19.57], [10.96, 7.21, 22.12], [1.99, 9.14, 22.3], [3.66, 14.65, 6.7], [1.83, 12.82, 6.52], [1.83, 12.82, 9.13], [10.99, 14.65, 9.21], [0.0, 10.99, 11.77], [1.83, 12.82, 11.77], [1.83, 12.82, 14.36], [3.66, 10.99, 14.36], [0.0, 10.99, 16.95], [1.83, 12.82, 16.95], [1.89, 12.85, 19.61], [0.06, 11.02, 19.62], [10.94, 11.18, 22.25], [1.96, 12.84, 22.29], [7.32, 3.66, 6.7], [5.49, 1.83, 6.52], [5.49, 1.83, 9.13], [3.66, 3.66, 9.21], [3.66, 0.0, 11.77], [5.49, 1.83, 11.77], [5.49, 1.83, 14.36], [7.33, 0.0, 14.36], [3.66, 0.0, 16.95], [5.49, 1.83, 16.95], [5.33, 1.83, 19.51], [3.63, 14.64, 19.49], [3.59, 0.03, 23.16], [5.33, 1.78, 22.13], [7.32, 7.32, 6.7], [5.49, 5.49, 6.52], [5.49, 5.49, 9.13], [3.66, 7.32, 9.21], [3.66, 3.66, 11.77], [5.49, 5.49, 11.77], [5.49, 5.49, 14.36], [7.33, 3.66, 14.36], [3.66, 3.66, 16.95], [5.49, 5.49, 16.95], [5.46, 5.52, 19.54], [3.65, 3.68, 19.51], [3.68, 3.65, 23.04], [5.65, 5.53, 22.09], [7.32, 10.99, 6.7], [5.49, 9.15, 6.52], [5.49, 9.16, 9.13], [3.66, 10.99, 9.21], [3.66, 7.33, 11.77], [5.49, 9.16, 11.77], [5.49, 9.16, 14.36], [7.33, 7.33, 14.36], [3.66, 7.33, 16.95], [5.49, 9.16, 16.95], [5.51, 9.16, 19.5], [3.69, 7.34, 19.58], [3.86, 7.32, 22.49], [5.62, 9.18, 22.01], [7.32, 14.65, 6.7], [5.49, 12.82, 6.52], [5.49, 12.82, 9.13], [3.66, 14.65, 9.21], [3.66, 10.99, 11.77], [5.49, 12.82, 11.77], [5.49, 12.82, 14.36], [7.33, 10.99, 14.36], [3.66, 10.99, 16.95], [5.49, 12.82, 16.95], [5.42, 12.8, 19.49], [3.67, 10.98, 19.58], [3.8, 11.0, 22.56], [5.54, 12.83, 22.03], [10.99, 3.66, 6.7], [9.16, 1.83, 6.52], [9.16, 1.83, 9.13], [7.33, 3.66, 9.21], [7.33, 0.0, 11.77], [9.16, 1.83, 11.77], [9.16, 1.83, 14.36], [10.99, 0.0, 14.36], [7.33, 0.0, 16.95], [9.16, 1.83, 16.95], [9.13, 1.81, 19.5], [7.28, 0.02, 19.43], [7.24, 0.01, 21.79], [8.85, 1.87, 22.31], [10.99, 7.32, 6.7], [9.16, 5.49, 6.52], [9.16, 5.49, 9.13], [7.33, 7.32, 9.21], [7.33, 3.66, 11.77], [9.16, 5.49, 11.77], [9.16, 5.49, 14.36], [10.99, 3.66, 14.36], [7.33, 3.66, 16.95], [9.16, 5.49, 16.95], [9.15, 5.53, 19.55], [7.3, 3.64, 19.44], [7.28, 3.71, 21.83], [9.17, 5.42, 22.18], [10.99, 10.99, 6.7], [9.16, 9.15, 6.52], [9.16, 9.16, 9.13], [7.33, 10.99, 9.21], [7.33, 7.33, 11.77], [9.16, 9.16, 11.77], [9.16, 9.16, 14.36], [10.99, 7.33, 14.36], [7.33, 7.33, 16.95], [9.16, 9.16, 16.95], [9.21, 9.16, 19.58], [7.38, 7.34, 19.56], [7.58, 7.4, 22.33], [9.39, 9.14, 22.18], [10.99, 14.65, 6.7], [9.16, 12.82, 6.52], [9.16, 12.82, 9.13], [7.33, 14.65, 9.21], [7.33, 10.99, 11.77], [9.16, 12.82, 11.77], [9.16, 12.82, 14.36], [10.99, 10.99, 14.36], [7.33, 10.99, 16.95], [9.16, 12.82, 16.95], [9.15, 12.8, 19.56], [7.37, 10.98, 19.55], [7.56, 10.85, 22.22], [9.01, 12.88, 22.17], [10.54, 12.93, 41.48], [9.2, 3.36, 41.28], [10.67, 1.75, 41.41], [4.49, 1.97, 41.3], [9.27, 14.64, 41.09], [3.68, 0.01, 41.09], [2.75, 12.67, 41.25], [2.26, 5.72, 40.87], [9.23, 11.31, 40.92], [7.83, 1.82, 40.86], [0.99, 13.01, 39.8], [5.17, 14.4, 39.6], [10.29, 3.78, 39.49], [2.28, 0.3, 39.52], [0.61, 1.85, 39.38], [0.59, 9.16, 39.51], [2.26, 3.35, 39.25], [10.35, 14.55, 39.18], [10.7, 11.23, 39.24], [1.0, 5.28, 39.15], [2.24, 9.23, 37.87], [3.68, 14.41, 37.75], [2.16, 12.64, 37.8], [8.08, 13.0, 37.59], [9.2, 10.99, 37.52], [9.17, 3.67, 37.5], [4.82, 1.66, 37.46], [10.7, 2.03, 37.27], [9.19, 0.25, 37.28], [10.6, 5.45, 37.18], [0.94, 9.39, 35.92], [2.18, 3.42, 35.86], [2.58, 0.09, 35.85], [10.61, 11.31, 35.76], [1.29, 12.82, 35.67], [1.28, 5.5, 35.67], [10.61, 14.33, 35.59], [2.57, 10.89, 35.5], [7.67, 0.24, 35.49], [0.94, 1.6, 35.43], [5.11, 12.89, 34.15], [3.69, 3.43, 34.07], [10.71, 8.97, 34.07], [10.3, 2.0, 33.92], [3.69, 14.65, 33.82], [9.18, 0.0, 33.82], [8.06, 12.65, 33.73], [2.16, 13.0, 33.58], [3.68, 11.22, 33.58], [2.26, 1.76, 33.5], [0.94, 5.72, 32.21], [10.69, 14.41, 32.16], [10.29, 11.08, 32.14], [7.76, 0.32, 32.05], [0.59, 9.16, 31.97], [0.6, 1.83, 31.97], [2.26, 10.66, 31.89], [4.8, 14.56, 31.8], [10.69, 3.91, 31.79], [0.94, 12.59, 31.73], [2.26, 1.9, 30.45], [9.18, 14.42, 30.37], [2.16, 5.31, 30.37], [2.56, 12.99, 30.22], [9.18, 3.66, 30.12], [9.18, 10.99, 30.12], [10.3, 1.66, 30.03], [10.71, 9.34, 29.88], [3.69, 0.23, 29.88], [10.61, 12.74, 29.8], [0.92, 2.06, 28.55], [2.13, 10.75, 28.46], [8.14, 0.07, 28.39], [10.59, 3.99, 28.35], [1.23, 5.51, 28.35], [1.26, 12.83, 28.29], [5.17, 14.31, 28.24], [2.55, 3.56, 28.15], [2.17, 0.24, 28.1], [0.84, 8.93, 28.02], [10.6, 12.85, 26.66], [9.22, 3.44, 26.6], [10.71, 1.6, 26.73], [4.88, 1.98, 26.63], [9.24, 0.0, 26.28], [3.71, 14.64, 26.49], [2.6, 12.66, 26.4], [2.17, 5.7, 26.34], [9.12, 11.22, 25.92], [7.8, 1.76, 26.05], [1.01, 13.07, 24.85], [5.12, 14.49, 24.72], [10.55, 3.72, 24.85], [2.39, 0.3, 24.79], [0.82, 1.85, 24.74], [0.61, 9.16, 24.63], [2.43, 3.46, 24.66], [10.57, 0.01, 24.35], [10.89, 11.19, 24.31], [0.97, 5.26, 24.6], [5.04, 5.61, 41.48], [3.71, 10.68, 41.28], [5.18, 9.08, 41.41], [9.99, 9.3, 41.3], [3.77, 7.32, 41.09], [9.18, 7.34, 41.09], [8.25, 5.34, 41.25], [7.75, 13.04, 40.87], [3.74, 3.98, 40.92], [2.34, 9.15, 40.86], [6.49, 5.68, 39.8], [10.67, 7.07, 39.6], [4.8, 11.1, 39.49], [7.77, 7.63, 39.52], [6.1, 9.17, 39.38], [6.08, 1.83, 39.51], [7.76, 10.67, 39.25], [4.86, 7.23, 39.18], [5.21, 3.9, 39.24], [6.5, 12.61, 39.15], [7.74, 1.9, 37.87], [9.18, 7.08, 37.75], [7.65, 5.31, 37.8], [2.58, 5.67, 37.59], [3.7, 3.66, 37.52], [3.68, 10.99, 37.5], [10.31, 8.98, 37.46], [5.21, 9.35, 37.27], [3.7, 7.57, 37.28], [5.11, 12.78, 37.18], [6.43, 2.06, 35.92], [7.67, 10.75, 35.86], [8.07, 7.42, 35.85], [5.11, 3.99, 35.76], [6.79, 5.5, 35.67], [6.78, 12.82, 35.67], [5.11, 7.0, 35.59], [8.07, 3.56, 35.5], [2.17, 7.57, 35.49], [6.43, 8.93, 35.43], [10.61, 5.57, 34.15], [9.19, 10.75, 34.07], [5.21, 1.65, 34.07], [4.81, 9.33, 33.92], [9.18, 7.33, 33.82], [3.69, 7.33, 33.82], [2.56, 5.32, 33.73], [7.65, 5.68, 33.58], [9.18, 3.9, 33.58], [7.76, 9.09, 33.5], [6.44, 13.05, 32.21], [5.2, 7.09, 32.16], [4.8, 3.76, 32.14], [2.26, 7.65, 32.05], [6.08, 1.83, 31.97], [6.09, 9.16, 31.97], [7.76, 3.34, 31.89], [10.29, 7.23, 31.8], [5.2, 11.23, 31.79], [6.43, 5.26, 31.73], [7.75, 9.23, 30.45], [3.68, 7.09, 30.37], [7.65, 12.63, 30.37], [8.06, 5.66, 30.22], [3.69, 10.99, 30.12], [3.69, 3.66, 30.12], [4.81, 8.99, 30.03], [5.21, 2.02, 29.88], [9.19, 7.56, 29.88], [5.12, 5.42, 29.8], [6.46, 9.4, 28.5], [7.69, 3.43, 28.43], [2.48, 7.48, 28.51], [5.12, 11.33, 28.32], [6.84, 12.81, 28.27], [6.81, 5.51, 28.25], [10.55, 7.01, 28.09], [8.1, 10.9, 28.01], [7.68, 7.58, 27.99], [6.51, 1.58, 28.11], [5.11, 5.65, 26.77], [3.62, 10.75, 26.69], [5.15, 9.0, 26.72], [10.19, 9.31, 26.38], [3.62, 7.36, 26.49], [9.09, 7.29, 26.15], [8.0, 5.29, 26.23], [7.63, 13.04, 26.11], [3.73, 3.9, 26.32], [2.19, 9.1, 26.11], [6.2, 5.74, 24.81], [10.8, 7.13, 24.53], [4.54, 11.05, 24.61], [7.48, 7.56, 24.49], [5.92, 9.13, 24.64], [6.08, 1.84, 24.75], [7.47, 10.77, 24.39], [4.49, 7.3, 24.44], [5.19, 3.79, 24.55], [6.15, 12.55, 24.55]], "relaxed_positions_A": [[3.66, 3.66, 6.7], [1.83, 1.83, 6.52], [1.83, 1.83, 9.13], [10.99, 3.66, 9.21], [0.0, 0.0, 11.77], [1.83, 1.83, 11.77], [1.83, 1.83, 14.36], [3.66, 0.0, 14.36], [0.0, 0.0, 16.95], [1.83, 1.83, 16.95], [1.85, 1.81, 19.59], [10.91, 14.65, 19.65], [10.67, 0.07, 22.32], [1.52, 1.85, 22.15], [3.66, 7.32, 6.7], [1.83, 5.49, 6.52], [1.83, 5.49, 9.13], [10.99, 7.32, 9.21], [0.0, 3.66, 11.77], [1.83, 5.49, 11.77], [1.83, 5.49, 14.36], [3.66, 3.66, 14.36], [0.0, 3.66, 16.95], [1.83, 5.49, 16.95], [1.92, 5.49, 19.54], [10.93, 3.66, 19.52], [10.72, 3.53, 21.95], [1.96, 5.51, 22.18], [3.66, 10.99, 6.7], [1.83, 9.15, 6.52], [1.83, 9.16, 9.13], [10.99, 10.99, 9.21], [0.0, 7.33, 11.77], [1.83, 9.16, 11.77], [1.83, 9.16, 14.36], [3.66, 7.33, 14.36], [0.0, 7.33, 16.95], [1.83, 9.16, 16.95], [1.9, 9.17, 19.62], [0.07, 7.31, 19.59], [10.97, 7.2, 22.13], [2.01, 9.13, 22.34], [3.66, 14.65, 6.7], [1.83, 12.82, 6.52], [1.83, 12.82, 9.13], [10.99, 14.65, 9.21], [0.0, 10.99, 11.77], [1.83, 12.82, 11.77], [1.83, 12.82, 14.36], [3.66, 10.99, 14.36], [0.0, 10.99, 16.95], [1.83, 12.82, 16.95], [1.88, 12.84, 19.61], [0.06, 11.02, 19.66], [10.93, 11.2, 22.27], [1.96, 12.84, 22.32], [7.32, 3.66, 6.7], [5.49, 1.83, 6.52], [5.49, 1.83, 9.13], [3.66, 3.66, 9.21], [3.66, 0.0, 11.77], [5.49, 1.83, 11.77], [5.49, 1.83, 14.36], [7.33, 0.0, 14.36], [3.66, 0.0, 16.95], [5.49, 1.83, 16.95], [5.33, 1.83, 19.5], [3.62, 14.64, 19.49], [3.6, 0.02, 23.18], [5.28, 1.77, 22.15], [7.32, 7.32, 6.7], [5.49, 5.49, 6.52], [5.49, 5.49, 9.13], [3.66, 7.32, 9.21], [3.66, 3.66, 11.77], [5.49, 5.49, 11.77], [5.49, 5.49, 14.36], [7.33, 3.66, 14.36], [3.66, 3.66, 16.95], [5.49, 5.49, 16.95], [5.46, 5.52, 19.54], [3.64, 3.68, 19.52], [3.71, 3.67, 23.06], [5.65, 5.53, 22.12], [7.32, 10.99, 6.7], [5.49, 9.15, 6.52], [5.49, 9.16, 9.13], [3.66, 10.99, 9.21], [3.66, 7.33, 11.77], [5.49, 9.16, 11.77], [5.49, 9.16, 14.36], [7.33, 7.33, 14.36], [3.66, 7.33, 16.95], [5.49, 9.16, 16.95], [5.51, 9.16, 19.5], [3.69, 7.34, 19.59], [3.87, 7.31, 22.52], [5.63, 9.18, 22.04], [7.32, 14.65, 6.7], [5.49, 12.82, 6.52], [5.49, 12.82, 9.13], [3.66, 14.65, 9.21], [3.66, 10.99, 11.77], [5.49, 12.82, 11.77], [5.49, 12.82, 14.36], [7.33, 10.99, 14.36], [3.66, 10.99, 16.95], [5.49, 12.82, 16.95], [5.43, 12.79, 19.5], [3.67, 10.98, 19.6], [3.8, 11.0, 22.56], [5.54, 12.82, 22.05], [10.99, 3.66, 6.7], [9.16, 1.83, 6.52], [9.16, 1.83, 9.13], [7.33, 3.66, 9.21], [7.33, 0.0, 11.77], [9.16, 1.83, 11.77], [9.16, 1.83, 14.36], [10.99, 0.0, 14.36], [7.33, 0.0, 16.95], [9.16, 1.83, 16.95], [9.12, 1.81, 19.46], [7.28, 0.03, 19.44], [7.22, 0.01, 21.81], [8.77, 1.87, 22.46], [10.99, 7.32, 6.7], [9.16, 5.49, 6.52], [9.16, 5.49, 9.13], [7.33, 7.32, 9.21], [7.33, 3.66, 11.77], [9.16, 5.49, 11.77], [9.16, 5.49, 14.36], [10.99, 3.66, 14.36], [7.33, 3.66, 16.95], [9.16, 5.49, 16.95], [9.15, 5.53, 19.55], [7.3, 3.63, 19.46], [7.25, 3.71, 21.84], [9.17, 5.42, 22.21], [10.99, 10.99, 6.7], [9.16, 9.15, 6.52], [9.16, 9.16, 9.13], [7.33, 10.99, 9.21], [7.33, 7.33, 11.77], [9.16, 9.16, 11.77], [9.16, 9.16, 14.36], [10.99, 7.33, 14.36], [7.33, 7.33, 16.95], [9.16, 9.16, 16.95], [9.22, 9.16, 19.58], [7.38, 7.34, 19.59], [7.58, 7.4, 22.34], [9.4, 9.14, 22.21], [10.99, 14.65, 6.7], [9.16, 12.82, 6.52], [9.16, 12.82, 9.13], [7.33, 14.65, 9.21], [7.33, 10.99, 11.77], [9.16, 12.82, 11.77], [9.16, 12.82, 14.36], [10.99, 10.99, 14.36], [7.33, 10.99, 16.95], [9.16, 12.82, 16.95], [9.15, 12.8, 19.56], [7.37, 10.98, 19.57], [7.57, 10.84, 22.23], [9.0, 12.88, 22.22], [10.55, 12.93, 41.49], [9.21, 3.35, 41.29], [10.68, 1.75, 41.41], [4.5, 1.97, 41.3], [9.28, 14.64, 41.09], [3.69, 0.01, 41.1], [2.76, 12.67, 41.26], [2.27, 5.72, 40.88], [9.24, 11.31, 40.93], [7.84, 1.82, 40.86], [1.0, 13.01, 39.81], [5.18, 14.4, 39.6], [10.3, 3.78, 39.5], [2.28, 0.3, 39.52], [0.62, 1.85, 39.39], [0.6, 9.16, 39.51], [2.27, 3.35, 39.25], [10.36, 14.55, 39.18], [10.71, 11.23, 39.24], [1.01, 5.28, 39.16], [2.25, 9.23, 37.88], [3.69, 14.41, 37.75], [2.17, 12.64, 37.81], [8.09, 12.99, 37.6], [9.21, 10.99, 37.52], [9.18, 3.67, 37.51], [4.82, 1.66, 37.47], [10.71, 2.03, 37.27], [9.2, 0.24, 37.28], [10.61, 5.45, 37.19], [0.95, 9.39, 35.92], [2.18, 3.42, 35.87], [2.59, 0.09, 35.85], [10.62, 11.31, 35.76], [1.3, 12.82, 35.68], [1.29, 5.5, 35.68], [10.61, 14.33, 35.6], [2.58, 10.89, 35.51], [7.68, 0.24, 35.49], [0.95, 1.6, 35.44], [5.12, 12.89, 34.16], [3.7, 3.43, 34.08], [10.72, 8.97, 34.07], [10.31, 2.0, 33.92], [3.7, 14.65, 33.83], [9.19, 0.0, 33.83], [8.07, 12.65, 33.74], [2.17, 13.0, 33.58], [3.69, 11.22, 33.58], [2.27, 1.76, 33.5], [0.95, 5.72, 32.22], [10.7, 14.41, 32.16], [10.3, 11.08, 32.15], [7.76, 0.32, 32.06], [0.6, 9.15, 31.98], [0.6, 1.83, 31.98], [2.27, 10.66, 31.9], [4.8, 14.56, 31.81], [10.7, 3.9, 31.79], [0.95, 12.59, 31.74], [2.27, 1.9, 30.45], [9.18, 14.42, 30.37], [2.17, 5.31, 30.37], [2.57, 12.99, 30.22], [9.19, 3.66, 30.13], [9.19, 10.99, 30.13], [10.31, 1.66, 30.04], [10.72, 9.34, 29.88], [3.7, 0.23, 29.88], [10.62, 12.74, 29.8], [0.93, 2.06, 28.56], [2.14, 10.74, 28.48], [8.15, 0.07, 28.41], [10.59, 3.99, 28.37], [1.24, 5.51, 28.35], [1.27, 12.82, 28.29], [5.18, 14.31, 28.27], [2.56, 3.56, 28.17], [2.18, 0.24, 28.12], [0.84, 8.93, 28.02], [10.61, 12.85, 26.68], [9.23, 3.43, 26.63], [10.71, 1.61, 26.76], [4.89, 1.97, 26.63], [9.25, -0.0, 26.3], [3.73, 14.63, 26.51], [2.61, 12.66, 26.43], [2.19, 5.68, 26.36], [9.14, 11.23, 25.93], [7.81, 1.75, 26.09], [1.02, 13.07, 24.88], [5.14, 14.49, 24.75], [10.57, 3.74, 24.91], [2.4, 0.3, 24.82], [0.83, 1.86, 24.78], [0.61, 9.16, 24.65], [2.46, 3.46, 24.67], [10.59, 0.01, 24.4], [10.9, 11.2, 24.34], [0.99, 5.26, 24.62], [5.05, 5.61, 41.49], [3.71, 10.68, 41.29], [5.19, 9.08, 41.41], [10.0, 9.3, 41.3], [3.78, 7.32, 41.09], [9.19, 7.34, 41.1], [8.26, 5.34, 41.26], [7.76, 13.04, 40.88], [3.74, 3.98, 40.93], [2.35, 9.15, 40.86], [6.49, 5.68, 39.81], [10.68, 7.07, 39.6], [4.81, 11.1, 39.5], [7.78, 7.63, 39.52], [6.11, 9.17, 39.39], [6.09, 1.83, 39.51], [7.77, 10.67, 39.25], [4.87, 7.23, 39.18], [5.22, 3.9, 39.24], [6.51, 12.61, 39.16], [7.75, 1.9, 37.88], [9.19, 7.08, 37.75], [7.66, 5.31, 37.81], [2.59, 5.67, 37.6], [3.71, 3.66, 37.52], [3.69, 10.99, 37.51], [10.32, 8.98, 37.47], [5.22, 9.35, 37.27], [3.71, 7.57, 37.28], [5.12, 12.78, 37.19], [6.44, 2.06, 35.92], [7.68, 10.74, 35.87], [8.08, 7.42, 35.85], [5.12, 3.98, 35.76], [6.79, 5.5, 35.68], [6.79, 12.82, 35.68], [5.12, 7.0, 35.6], [8.08, 3.56, 35.51], [2.18, 7.56, 35.49], [6.44, 8.93, 35.44], [10.61, 5.57, 34.16], [9.19, 10.75, 34.08], [5.22, 1.65, 34.07], [4.82, 9.33, 33.92], [9.19, 7.33, 33.83], [3.69, 7.33, 33.83], [2.57, 5.32, 33.74], [7.66, 5.68, 33.58], [9.18, 3.9, 33.58], [7.76, 9.09, 33.5], [6.45, 13.05, 32.22], [5.21, 7.08, 32.16], [4.81, 3.76, 32.15], [2.27, 7.65, 32.06], [6.09, 1.83, 31.98], [6.1, 9.16, 31.98], [7.76, 3.34, 31.9], [10.3, 7.23, 31.81], [5.21, 11.23, 31.79], [6.44, 5.26, 31.74], [7.76, 9.23, 30.45], [3.69, 7.09, 30.37], [7.66, 12.63, 30.37], [8.07, 5.66, 30.22], [3.69, 10.99, 30.13], [3.7, 3.66, 30.13], [4.82, 8.99, 30.04], [5.22, 2.02, 29.88], [9.2, 7.56, 29.88], [5.12, 5.42, 29.8], [6.47, 9.4, 28.51], [7.69, 3.43, 28.46], [2.49, 7.48, 28.53], [5.13, 11.33, 28.34], [6.86, 12.81, 28.27], [6.83, 5.51, 28.26], [10.55, 7.01, 28.12], [8.12, 10.9, 28.04], [7.69, 7.57, 28.01], [6.52, 1.57, 28.11], [5.11, 5.65, 26.79], [3.63, 10.75, 26.71], [5.16, 8.99, 26.74], [10.2, 9.3, 26.41], [3.63, 7.36, 26.51], [9.1, 7.29, 26.16], [8.0, 5.3, 26.26], [7.65, 13.03, 26.13], [3.75, 3.9, 26.33], [2.2, 9.1, 26.13], [6.21, 5.74, 24.84], [10.81, 7.13, 24.58], [4.57, 11.04, 24.66], [7.49, 7.56, 24.53], [5.94, 9.13, 24.67], [6.1, 1.83, 24.76], [7.48, 10.75, 24.42], [4.52, 7.29, 24.48], [5.22, 3.79, 24.57], [6.16, 12.54, 24.56]], "largest_force_eV_per_A": 0.07}, "run_times": ["structure search with the learned potential PET-MAD and D3 (368 atoms): 529 s on 16 vCPUs (Intel Xeon).", "r²SCAN+rVV10 potentials and edges of a bulk crystal in our DFT code, 2 runs (2 to 40 atoms): 3 to 9 s each on 16 vCPUs (AMD EPYC).", "HSE06 band edges of a bulk crystal in our DFT code (2 atoms): 4 s on 16 vCPUs (AMD EPYC).", "HSE06 band edges of a bulk crystal in our DFT code (40 atoms): 116 s on 60 vCPUs (AMD EPYC).", "r²SCAN+rVV10 relaxation of a slab in our DFT code, 5 runs (168 to 368 atoms): 124 to 4,214 s each on 16 vCPUs (AMD EPYC, Intel Xeon).", "r²SCAN+rVV10 single point of a slab in our DFT code, 5 runs (168 to 368 atoms): 56 to 1,216 s each on 16 vCPUs (AMD EPYC, Intel Xeon)."]}